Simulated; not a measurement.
{"material": "Pm-3m CoGa(110) on I-42m Cu₂ZnSiTe₄(001)", "family": "metals on semiconductors and insulators", "design": {"substrate": "Cu2ZnSiTe4", "film": "CoGa", "fit": 1}, "method": "One abrupt interface between two stoichiometric slabs in vacuum, at 0 K, with the film strained to the substrate. Indices are on the axes of each space group's standard setting. Each crystal was relaxed beforehand in r²SCAN+rVV10 in VASP. The learned potential PET-MAD ranked its faces and endings, and with D3 chose the arrangement, and but for magnetic metals and some other magnets set the film's thinning and inner displacements and each slab's far face, which DFT holds as they are. r²SCAN+rVV10 in our DFT code (PAW, 480 eV, dipole correction) relaxed up to 6 Å on each side of the interface, and the same atoms of each slab alone, for up to three pairs of endings. The values are those of the pair with the highest work of separation less the cost of its two cuts, which is the potential's less what the bare slabs gain in DFT. Band edges are those of the unstrained bulk crystals in HSE06, plus any spin–orbit shift from r²SCAN in VASP, lined up by the atoms' potentials in each slab's middle, and followed to the interface along any field there.", "check_against_measurements": {"summary": "The barriers were compared with published measurements on 249 pairs, whatever face was measured and with a pair's two barriers related by its measured gap, and were 0.45 eV off for electrons and 0.53 for holes (root mean square), with the largest misses on wide gaps. Their differences between two substrates under one metal beat predicting none, though for electrons only narrowly without the gaps of over 5 eV, but those between two metals on one substrate didn't: they were 0.44 eV off against 0.38, though 70% of those measured at 0.2 eV or more had the right sign. The works were compared with those of 62 pairs, mostly from liquid drops on ceramics or glass and then raised by 28% (the median by which the solid metals' calculated surface energies exceed their liquids' measured surface tensions), and were 0.76 J/m² too high on average, most of all on nitrides, SiC and diamond, and their differences were worse than predicting none (1.04 against 0.54 J/m²). The dipole is unchecked. Where two metals' barriers were calculated to differ by 0.65 eV or more, the measured difference was typically a third of that, so a ranking of metals is the calculation's, and may not hold in real contacts. The 25 electron barriers that were calculated at 0.6 eV or less, with 1.5 eV or more for holes, were 0.5 eV too low on average. About a fifth of the library was added after this comparison: most of its magnets, ordered alloys and semimetals, every crystal of over 24 atoms, and those with Pr, Nd or a noble gas. Eleven electron barriers with those metals, seven of them Cr's, were then 0.77 eV off, or 0.43 without Cr on BN, which was 2.2 eV too low. Three more were stopped unfinished.", "properties": {"electron barrier": {"bar": "missed, with an error in a change of substrate of 0.63 eV, against a bar of 0.40 and 1.31 for predicting no change", "least_change_taken_as_resolved": "0.65 eV"}, "hole barrier": {"bar": "missed, with an error in a change of substrate of 0.80 eV, against a bar of 0.40 and 1.71 for predicting no change", "least_change_taken_as_resolved": "0.8 eV"}}, "failed": {"a barrier's change between two metals on one substrate": "an error of 0.44 eV, against a bar of 0.40 and 0.38 for predicting no change", "work of separation": "an error in a change of 1.04 J/m², against a bar of 0.45 and 0.54 for predicting no change"}}, "warnings": ["CoGa is taken to have no magnetic order, and so has no spin here, whether or not r²SCAN would give it a moment.", "Nothing tests how far the two crystals would react in time, or whether this interface could be grown. Other faces, endings or oxygen contents can give very different values."], "caution": "Some of these results are doubtful; see the notes after them.", "substrate": {"formula": "Cu2ZnSiTe4", "space_group": "I-42m", "lattice_lengths_A": [5.952, 5.952, 11.845], "face": "(001)", "cells_in_the_ending": 1, "outer_planes_before_relaxing": "Cu, Te₂ at 1.4 Å, ZnSi at 3.0 Å (the cut goes through a plane of Cu₂, and leaves it partly filled, with Cu)", "on_the_relaxed_bare_face": "each element's outermost atom lies at a depth of 0.0 Å for Cu, 0.2 Å for Te, 1.7 Å for Zn and 1.8 Å for Si", "hse06_gap_eV": 0.88, "r2scan_rvv10_gap_without_spin_orbit_coupling_eV": 0.5, "spin_orbit_coupling_included": true, "bare_ionisation_energy_eV": 4.72, "bare_electron_affinity_eV": 3.84}, "film": {"formula": "CoGa", "space_group": "Pm-3m", "lattice_lengths_A": [2.836, 2.836, 2.836], "face": "(110)", "cells_in_the_ending": 1, "outer_planes_before_relaxing": "CoGa, CoGa at 2.0 Å", "on_the_relaxed_bare_face": "each element's outermost atom lies at a depth of 0.0 Å for Ga and 0.2 Å for Co", "note": "The lattice lengths are the unstrained crystal's, and the bare levels the strained film's.", "bare_work_function_eV": 5.04}, "fit": "6 cells of CoGa(110) on 2 of Cu₂ZnSiTe₄(001), with [1-10] along [110], in 70.9 Å² and 136 atoms; the film is strained by +5.0% and −1.1% in the plane and −0.7% along its normal", "values": {"electron_barrier_eV": 0.15, "hole_barrier_eV": 0.73, "work_of_separation_J_per_m2": 1.28, "shortest_distance_across_A": 2.34, "interface_dipole_eV": 1.05}, "standard_errors": {"electron_barrier_eV": 0.2, "hole_barrier_eV": 0.2, "interface_dipole_eV": 0.2}, "definitions": {"electron_barrier_eV": "The substrate's conduction edge less the Fermi level.", "hole_barrier_eV": "The Fermi level less the substrate's valence edge.", "work_of_separation_J_per_m2": "The energy to part the interface into two relaxed slabs, with the film still strained.", "shortest_distance_across_A": "The shortest distance between an atom of the substrate and one of the film.", "interface_dipole_eV": "How far joining raises the film's levels against the substrate's, from where a common vacuum level puts them.", "standard_errors": "Rough allowances for tied endings, a field in a slab, charge in r²SCAN's bands or a semimetal's gap on the k-mesh. They aren't statistical, and leave out the method's own error."}, "search": ["the learned potential PET-MAD, with D3's dispersion, relaxed 32 placings, and has a work of separation of 1.38 J/m² for this one", "Cu₂ZnSiTe₄ ends, before relaxing and in one cell of its face, in Cu, Te₂ at 1.4 Å, ZnSi at 3.0 Å (the cut goes through a plane of Cu₂, and leaves it partly filled, with Cu)", "CoGa ends, before relaxing and in one cell of its face, in CoGa, CoGa at 2.0 Å"], "other_endings": [], "bonding": "shortest distance across 2.34 Å (Co–Cu, the film's atom first); contacts within 1.17 times their covalent radii and 0.7 Å of both atoms' shortest: Co–Cu 5.6 per nm² at 2.34–2.50 Å, Co–Te 8.5 per nm² at 2.58–2.72 Å, Ga–Cu 4.2 per nm² at 2.60–2.90 Å", "structure": {"cell_A": [[5.952, 5.952, 0.0], [-5.952, 5.952, 0.0], [0.0, 0.0, 48.0]], "symbols": "Cu Te Te Zn Si Te Te Cu Cu Te Te Zn Si Te Te Cu Cu Te Te Zn Si Te Te Cu Cu Te Te Zn Si Te Te Cu Cu Te Te Zn Si Te Te Cu Cu Te Te Zn Si Te Te Cu Cu Te Te Zn Si Te Te Cu Cu Te Te Zn Si Te Te Cu Co Ga Co Ga Co Ga Co Ga Co Ga Co Ga Co Ga Co Ga Co Ga Co Ga Co Ga Co Ga Co Ga Co Ga Co Ga Co Ga Co Ga Co Ga Co Ga Co Ga Co Ga Co Ga Co Ga Co Ga Co Ga Co Ga Co Ga Co Ga Co Ga Co Ga Co Ga Co Ga Co Ga Co Ga Co Ga Co Ga", "substrate_atoms": 64, "positions_from_the_learned_potential_A": [[2.96, 5.99, 7.21], [1.22, 4.36, 7.35], [-1.2, 7.56, 7.35], [-2.98, 8.92, 8.85], [5.95, 5.95, 8.92], [4.49, 4.51, 10.44], [-4.49, 7.39, 10.45], [-0.0, 8.93, 11.87], [2.98, 5.95, 11.87], [-1.54, 7.49, 13.3], [1.54, 4.42, 13.3], [5.95, 5.95, 14.84], [2.98, 2.98, 14.84], [1.54, 1.54, 16.37], [4.42, 4.42, 16.37], [2.98, 5.95, 17.8], [-0.0, 8.93, 17.8], [1.44, 4.51, 19.22], [-1.44, 7.39, 19.22], [2.98, 2.98, 20.76], [5.95, 5.95, 20.76], [4.51, 4.51, 22.29], [1.44, 1.44, 22.29], [-0.0, 8.93, 23.72], [2.98, 5.95, 23.72], [-1.54, 7.52, 25.16], [1.56, 4.37, 25.17], [-0.0, 0.0, 26.72], [-2.97, 8.91, 26.79], [1.44, 1.54, 28.41], [4.46, 4.46, 28.41], [-0.15, 3.46, 28.84], [-2.99, 5.99, 7.21], [1.22, 10.31, 7.35], [-1.2, 1.61, 7.35], [2.97, 8.92, 8.85], [-0.0, 5.95, 8.92], [-1.46, 4.51, 10.44], [1.46, 7.39, 10.45], [-0.0, 2.98, 11.87], [-2.98, 5.95, 11.87], [4.42, 7.49, 13.3], [1.54, 10.37, 13.3], [-0.0, 5.95, 14.84], [2.98, 8.93, 14.84], [1.54, 7.49, 16.37], [-1.54, 4.42, 16.37], [-2.98, 5.95, 17.8], [-0.0, 2.98, 17.8], [1.44, 10.46, 19.22], [4.51, 7.39, 19.22], [2.98, 8.93, 20.76], [-0.0, 5.95, 20.76], [-1.44, 4.51, 22.29], [1.44, 7.39, 22.29], [-0.0, 2.98, 23.72], [-2.98, 5.95, 23.72], [-1.5, 1.53, 25.16], [1.5, 10.38, 25.16], [-0.01, 5.93, 26.63], [2.97, 8.93, 26.66], [1.94, 7.06, 28.1], [-2.0, 4.89, 28.1], [0.16, 8.57, 28.85], [4.92, 6.98, 40.55], [1.45, 1.52, 40.79], [0.46, 2.52, 38.64], [5.91, 5.99, 38.67], [4.92, 6.98, 36.67], [1.45, 1.53, 36.69], [0.45, 2.53, 34.71], [-0.04, 0.04, 34.72], [-1.03, 1.05, 32.77], [1.47, 1.51, 32.77], [0.5, 2.46, 30.85], [-0.04, 0.04, 30.8], [1.94, 4.0, 40.55], [4.42, 4.5, 40.79], [3.43, 5.49, 38.64], [2.94, 3.01, 38.67], [1.95, 4.0, 36.67], [4.42, 4.5, 36.69], [3.42, 5.51, 34.71], [2.94, 3.01, 34.71], [1.92, 4.02, 32.77], [4.41, 4.52, 32.78], [3.49, 5.42, 30.74], [2.94, 3.02, 30.83], [0.95, 10.94, 40.55], [-2.52, 5.49, 40.79], [-3.51, 6.48, 38.64], [1.94, 9.96, 38.67], [0.95, 10.95, 36.67], [-2.52, 5.49, 36.69], [-3.5, 6.47, 34.71], [1.95, 9.95, 34.7], [0.96, 10.93, 32.77], [-2.52, 5.5, 32.66], [-3.55, 6.58, 30.73], [1.9, 9.97, 30.67], [-2.03, 7.97, 40.55], [0.45, 8.47, 40.79], [-0.53, 9.46, 38.64], [-1.03, 6.98, 38.67], [-2.02, 7.97, 36.67], [0.46, 8.47, 36.69], [-0.52, 9.45, 34.71], [-1.02, 6.97, 34.7], [-2.0, 7.96, 32.77], [0.48, 8.45, 32.68], [-0.58, 9.53, 30.84], [-1.03, 7.01, 30.66], [2.93, 8.96, 40.55], [-0.54, 3.51, 40.79], [-1.53, 4.5, 38.64], [3.93, 7.97, 38.67], [2.94, 8.96, 36.67], [-0.54, 3.51, 36.69], [-1.53, 4.51, 34.69], [-2.03, 2.03, 34.7], [-3.01, 3.02, 32.7], [-0.56, 3.54, 32.68], [-1.6, 4.53, 30.62], [-1.97, 2.02, 30.67], [-0.04, 5.98, 40.55], [2.44, 6.48, 40.79], [1.45, 7.48, 38.64], [0.95, 5.0, 38.67], [-0.04, 5.99, 36.67], [2.44, 6.49, 36.69], [1.45, 7.48, 34.69], [0.94, 5.01, 34.7], [-0.04, 5.99, 32.7], [2.45, 6.48, 32.66], [1.54, 7.46, 30.63], [0.96, 4.98, 30.67]], "relaxed_positions_A": [[2.96, 5.99, 7.21], [1.22, 4.36, 7.35], [-1.2, 7.56, 7.35], [-2.98, 8.92, 8.85], [5.95, 5.95, 8.92], [4.49, 4.51, 10.44], [-4.49, 7.39, 10.45], [0.0, 8.93, 11.87], [2.98, 5.95, 11.87], [-1.54, 7.49, 13.3], [1.54, 4.42, 13.3], [5.95, 5.95, 14.84], [2.98, 2.98, 14.84], [1.54, 1.54, 16.37], [4.42, 4.42, 16.37], [2.98, 5.95, 17.8], [0.0, 8.93, 17.8], [1.44, 4.51, 19.22], [-1.44, 7.39, 19.22], [2.98, 2.98, 20.76], [5.95, 5.95, 20.76], [4.51, 4.51, 22.29], [1.44, 1.44, 22.29], [0.0, 8.93, 23.72], [2.98, 5.95, 23.72], [-1.52, 7.49, 25.14], [1.54, 4.39, 25.15], [-0.01, 0.01, 26.74], [-2.97, 8.91, 26.77], [1.4, 1.58, 28.45], [4.5, 4.43, 28.44], [-0.17, 3.52, 28.85], [-2.99, 5.99, 7.21], [1.22, 10.31, 7.35], [-1.2, 1.61, 7.35], [2.97, 8.92, 8.85], [-0.0, 5.95, 8.92], [-1.46, 4.51, 10.44], [1.46, 7.39, 10.45], [0.0, 2.98, 11.87], [-2.98, 5.95, 11.87], [4.42, 7.49, 13.3], [1.54, 10.37, 13.3], [0.0, 5.95, 14.84], [2.98, 8.93, 14.84], [1.54, 7.49, 16.37], [-1.54, 4.42, 16.37], [-2.98, 5.95, 17.8], [0.0, 2.98, 17.8], [1.44, 10.46, 19.22], [4.51, 7.39, 19.22], [2.98, 8.93, 20.76], [0.0, 5.95, 20.76], [-1.44, 4.51, 22.29], [1.44, 7.39, 22.29], [0.0, 2.98, 23.72], [-2.98, 5.95, 23.72], [-1.51, 1.53, 25.14], [1.49, 10.39, 25.14], [-0.01, 5.92, 26.69], [2.96, 8.94, 26.68], [2.0, 7.01, 28.14], [-2.07, 4.94, 28.14], [0.18, 8.5, 28.86], [4.92, 6.98, 40.57], [1.45, 1.52, 40.81], [0.46, 2.52, 38.66], [5.91, 5.99, 38.69], [4.92, 6.98, 36.69], [1.45, 1.53, 36.71], [0.44, 2.53, 34.71], [-0.04, 0.04, 34.74], [-1.03, 1.04, 32.77], [1.47, 1.51, 32.77], [0.5, 2.46, 30.83], [-0.04, 0.04, 30.81], [1.94, 4.0, 40.57], [4.42, 4.5, 40.81], [3.43, 5.49, 38.66], [2.94, 3.01, 38.69], [1.95, 4.01, 36.69], [4.43, 4.5, 36.71], [3.42, 5.51, 34.71], [2.94, 3.01, 34.73], [1.92, 4.01, 32.77], [4.41, 4.52, 32.78], [3.47, 5.44, 30.75], [2.94, 3.02, 30.84], [0.95, 10.95, 40.57], [-2.52, 5.49, 40.81], [-3.51, 6.48, 38.66], [1.95, 9.96, 38.69], [0.95, 10.95, 36.69], [-2.52, 5.49, 36.71], [-3.49, 6.47, 34.71], [1.95, 9.95, 34.72], [0.96, 10.94, 32.77], [-2.52, 5.5, 32.67], [-3.54, 6.55, 30.73], [1.9, 9.96, 30.69], [-2.03, 7.97, 40.57], [0.45, 8.47, 40.81], [-0.53, 9.46, 38.66], [-1.03, 6.98, 38.69], [-2.02, 7.97, 36.69], [0.46, 8.47, 36.71], [-0.52, 9.45, 34.71], [-1.02, 6.98, 34.72], [-2.0, 7.97, 32.76], [0.48, 8.45, 32.68], [-0.58, 9.52, 30.83], [-1.02, 7.01, 30.68], [2.93, 8.96, 40.57], [-0.54, 3.51, 40.81], [-1.53, 4.5, 38.66], [3.93, 7.97, 38.69], [2.94, 8.97, 36.69], [-0.53, 3.51, 36.71], [-1.53, 4.51, 34.69], [-2.03, 2.03, 34.72], [-3.01, 3.02, 32.7], [-0.56, 3.53, 32.69], [-1.6, 4.54, 30.64], [-1.96, 2.02, 30.69], [-0.04, 5.99, 40.57], [2.44, 6.48, 40.81], [1.45, 7.48, 38.66], [0.95, 5.0, 38.69], [-0.04, 5.99, 36.69], [2.44, 6.49, 36.71], [1.45, 7.48, 34.69], [0.95, 5.0, 34.72], [-0.04, 5.99, 32.69], [2.45, 6.48, 32.68], [1.54, 7.44, 30.65], [0.96, 4.97, 30.68]], "largest_force_eV_per_A": 0.018}, "notes_on_the_results": {"known_limit": "Against measurements of liquid metals on crystals with a gap, this method's works of separation did worse than predicting no change. They are those of ideal, clean faces, and can be many times the measured ones, above all on diamond, SiC and nitrides. Our DFT code often warns that a k-mesh, which is shifted off Γ, lacks the crystal's symmetry. For 107 bulk crystals with that warning, the HSE06 gaps were within 0.1 eV of VASP's. Its effect on the slabs is untested. ", "warnings": ["Cu₂ZnSiTe₄'s bare levels, and so the dipole, are those of its partly filled plane, and may be far from a real surface's. So may the line-up, where the crystals hardly bond.", "The Fermi level has reached r²SCAN's own conduction band, whose carriers hold it back, so the barriers are less sure. The edges are read just behind the relaxed atoms.", "Alone, the slab of Cu₂ZnSiTe₄ has rearranged, moving an atom of Cu by 1.2 Å. Its bare levels are that slab's, and the work is measured against it."]}, "run_times": ["structure search with the learned potential PET-MAD and D3 (136 atoms): 249 s on 16 vCPUs (AMD EPYC).", "r²SCAN+rVV10 potentials and edges of a bulk crystal in our DFT code (8 atoms): 8 s on 16 vCPUs (AMD EPYC).", "HSE06 band edges of a bulk crystal in our DFT code (8 atoms): 17 s on 16 vCPUs (AMD EPYC).", "r²SCAN+rVV10 relaxation of a slab in our DFT code, 3 runs (64 to 136 atoms): 48 to 1,002 s each on 16 vCPUs (AMD EPYC, Intel Xeon).", "r²SCAN+rVV10 single point of a slab in our DFT code, 3 runs (64 to 136 atoms): 99 to 461 s each on 16 vCPUs (AMD EPYC)."]}